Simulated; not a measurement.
{"series": "Cu at the Σ9 (114)[1-10] symmetric tilt boundary of bcc metals", "what_changes": "the host", "about": "These values are gathered from the members' own records, and the series may have further members that aren't given here. A pair of members is compared in the methods that have both. The methods disagree on it if two put it in opposite orders, each by more than any stated margin, and it's otherwise too close to tell if one is within that margin. Signs are counted likewise. A percentage is null where the mean size is within the margin. Agreement between methods doesn't show that they're right.", "quantities": [{"quantity": "segregation energy, in eV: the guest's lowest form at the boundary less its lowest in the bulk, so negative where it's bound", "methods_and_checks": ["r²SCAN relaxations, from a learned potential's search, with the other methods as single points on those structures, scaled to their own lattices. They're at 0 K, with one guest in a small periodic cell. In our tests on 14 cases in metals, twice the area moved the lowest segregation energy by 0.04 eV on average (6% of the mean size, and at most 0.20 eV), and the change in the work of separation by 0.05 eV on average (5% of the mean size, and at most 0.39 eV). Harder searches on other potentials found a form over 0.05 eV lower, in the bulk or at the boundary, in none of 40 random cases, and on the faces in 1 of 40. This sort missed its lab check, of segregation energies in metals. Differences between guests' enthalpies in one metal were off by 0.43 eV, or 139% of their measured size. The median of three of our higher-energy boundaries stood for a polycrystal. Ours is the lowest site's energy at 0 K, while a measurement is made hot, and averages over many sites."], "members": [{"member": "Mo", "r²SCAN": -1.08, "PBEsol": -1.01, "RPBE": -0.87}, {"member": "W", "r²SCAN": -1.26, "PBEsol": -1.17, "RPBE": -1.02}], "agreement": {"margin": 0.05, "all methods": {"on_each_member's_sign": {"agree": 2, "disagree": 0}, "on_each_pair's_order": {"agree": 1, "disagree": 0}}, "PBEsol against r²SCAN": {"on_each_member's_sign": {"agree": 2, "disagree": 0}, "on_each_pair's_order": {"agree": 1, "disagree": 0}, "mean_difference": 0.08, "mean_absolute_difference_as_percent_of_the_mean_size": 6.8, "mean_absolute_difference_in_changes_between_members_as_percent_of_their_mean_size": 11.1}, "RPBE against r²SCAN": {"on_each_member's_sign": {"agree": 2, "disagree": 0}, "on_each_pair's_order": {"agree": 1, "disagree": 0}, "mean_difference": 0.225, "mean_absolute_difference_as_percent_of_the_mean_size": 19.2, "mean_absolute_difference_in_changes_between_members_as_percent_of_their_mean_size": 16.7}}}, {"quantity": "change in the ideal work of separation, in eV for each guest, when the boundary is parted into two free faces, with the guest in its lowest form on or just under either face", "methods_and_checks": ["r²SCAN relaxations, from a learned potential's search, with the other methods as single points on those structures, scaled to their own lattices. They're at 0 K, with one guest in a small periodic cell. In our tests on 14 cases in metals, twice the area moved the lowest segregation energy by 0.04 eV on average (6% of the mean size, and at most 0.20 eV), and the change in the work of separation by 0.05 eV on average (5% of the mean size, and at most 0.39 eV). Harder searches on other potentials found a form over 0.05 eV lower, in the bulk or at the boundary, in none of 40 random cases, and on the faces in 1 of 40. This sort passed its lab check, of the sign of a guest's effect on cohesion in metals. Most of those measurements are loose, and the size of the change is unchecked."], "members": [{"member": "Mo", "r²SCAN": -0.59, "PBEsol": -0.6, "RPBE": -0.75}, {"member": "W", "r²SCAN": -1.06, "PBEsol": -1.03, "RPBE": -1.17}], "agreement": {"margin": 0.05, "all methods": {"on_each_member's_sign": {"agree": 2, "disagree": 0}, "on_each_pair's_order": {"agree": 1, "disagree": 0}}, "PBEsol against r²SCAN": {"on_each_member's_sign": {"agree": 2, "disagree": 0}, "on_each_pair's_order": {"agree": 1, "disagree": 0}, "mean_difference": 0.01, "mean_absolute_difference_as_percent_of_the_mean_size": 2.4, "mean_absolute_difference_in_changes_between_members_as_percent_of_their_mean_size": 8.5}, "RPBE against r²SCAN": {"on_each_member's_sign": {"agree": 2, "disagree": 0}, "on_each_pair's_order": {"agree": 1, "disagree": 0}, "mean_difference": -0.135, "mean_absolute_difference_as_percent_of_the_mean_size": 16.4, "mean_absolute_difference_in_changes_between_members_as_percent_of_their_mean_size": 10.6}}}]}